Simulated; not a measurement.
{"series": "Competing phases: a (111) superlattice of rock-salt SrO and BaO, stress-free", "what_changes": "the number of planes of each", "about": "These values are gathered from the members' own records, and the series may have further members that aren't given here. A pair of members is compared in the methods that have both. The methods disagree on it if two put it in opposite orders, each by more than any stated margin, and it's otherwise too close to tell if one is within that margin. Signs are counted likewise. A percentage is null where the mean size is within the margin. Agreement between methods doesn't show that they're right.", "quantities": [{"quantity": "its energy over the compounds into which it could split, in meV per formula unit", "methods_and_checks": ["DFT in VASP at 0 K, in small ordered cells, from structures that the learned potential PET-MAD proposed. Each functional has its own relaxations, but for HSE06, which is on the r²SCAN+rVV10 structures. For such cells it has no check against measurements."], "members": [{"member": "3 and 1", "r²SCAN+rVV10": 33.1, "PBEsol": 29.8, "LDA": 31.1, "HSE06": 34.8}, {"member": "2 and 1", "r²SCAN+rVV10": 39.5, "PBEsol": 35.3, "LDA": 37.0, "HSE06": 41.4}, {"member": "1 and 1", "r²SCAN+rVV10": 44.7, "PBEsol": 39.5, "LDA": 41.7, "HSE06": 45.6}, {"member": "2 and 2", "r²SCAN+rVV10": 45.3, "PBEsol": 41.0, "LDA": 43.0, "HSE06": 46.2}], "agreement": {"margin": 1.5, "all methods": {"on_each_member's_sign": {"agree": 4, "disagree": 0}, "on_each_pair's_order": {"agree": 5, "disagree": 0, "too_close_to_tell": 1}}, "PBEsol against r²SCAN+rVV10": {"on_each_member's_sign": {"agree": 4, "disagree": 0}, "on_each_pair's_order": {"agree": 5, "disagree": 0, "too_close_to_tell": 1}, "mean_difference": -4.25, "mean_absolute_difference_as_percent_of_the_mean_size": 10.5, "mean_absolute_difference_in_changes_between_members_as_percent_of_their_mean_size": 13.9}, "LDA against r²SCAN+rVV10": {"on_each_member's_sign": {"agree": 4, "disagree": 0}, "on_each_pair's_order": {"agree": 5, "disagree": 0, "too_close_to_tell": 1}, "mean_difference": -2.45, "mean_absolute_difference_as_percent_of_the_mean_size": 6.0, "mean_absolute_difference_in_changes_between_members_as_percent_of_their_mean_size": 7.7}, "HSE06 against r²SCAN+rVV10": {"on_each_member's_sign": {"agree": 4, "disagree": 0}, "on_each_pair's_order": {"agree": 5, "disagree": 0, "too_close_to_tell": 1}, "mean_difference": 1.35, "mean_absolute_difference_as_percent_of_the_mean_size": 3.3, "mean_absolute_difference_in_changes_between_members_as_percent_of_their_mean_size": 9.1}}}]}